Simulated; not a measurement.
{"property": "how strain changes a point defect's energies", "host": "zinc-blende GaAs", "formula": "GaAs", "defect": "Zr on a site of Ga", "symbol": "Zr_Ga", "method": "Plane-wave PAW DFT, in a supercell of 256 sites with one k-point away from Γ, Gaussian smearing of 0.01 eV and no symmetry, at 0 K and without vibrations, dispersion or spin–orbit coupling. Each charge starts from its own lowest site, structure and spin, which a search of many sites, rebonded shapes and random moves had found in r²SCAN and HSE06, without strain. HSE06 relaxed the atoms to 0.005 eV/Å without strain, and to 0.01 at each strain of the series. DD-r²SCAN and r²SCAN each moved the atoms again, without strain. Each method has its own lattice and elastic constants, and its cutoff's middle is 390 eV in HSE06, 450 eV in DD-r²SCAN and 450 eV in r²SCAN. DD-r²SCAN is a dielectric-dependent global hybrid on r²SCAN, whose 8.6% of exact exchange is the inverse of r²SCAN's optical permittivity. G₀W₀ gives only the slope of the host's gap, on r²SCAN's orbitals and lattice and among 6×6×6 k-points, and warned that its gap or screening isn't converged. Each relaxed cell was searched for lower electronic states, with an open shell's net spin held. A strained one starts from the unstrained structure and magnetic order, so another form may come lower under strain. Dipoles come from the stress less the perfect supercell's, averaged over the defect's own symmetry. Charged formation energies have Kumagai and Oba's correction, with r²SCAN's static permittivity and its slope in the strain. Their dipoles take the band edge's own slope, in place of the program's estimated offset.", "known_error": "Against measurements, and as a share of their mean size, HSE06 missed the volumes of 12 dopants in Si, Ge, GaAs and diamond by 20% on average, the pressure shifts of 16 levels in Si, Ge, GaAs and InP by 19%, and the traceless dipoles of 6 defects in Si and diamond by 26%, with every clear sign right. Most of those levels' shifts are largely the band's own. No other host was checked, and so no oxide or nitride.", "definitions": "Strain and stress are positive in tension. The conventional cell's a lies along x and its b in the plane of x and y, and tensors are listed as xx, yy, zz, yz, xz and xy. The elastic dipole is minus the formation energy's slope in the strain, with the atoms' chemical potentials fixed. The relaxation volume is that energy's slope in the pressure, where 1 Å³ is 6.24 meV/GPa. It's the crystal's change of volume at a fixed number of sites. An atom's listed neighbours are only its nearest, and may leave out bonds that are over about a tenth longer. A charged defect's values depend on where its electrons go, and have the Fermi level tied to the valence band's top unless they name the conduction band. Where a strain splits either edge, dipoles and slopes take its mean, while the series takes the highest valence state and the lowest conduction one. Under biaxial strain the crystal is a film on the named plane with a free face, and under uniaxial stress a bar along the named direction with free sides, both by linear elasticity. Slopes are for the printed orientation under each equivalent plane or direction. The series takes at each sign the one that lowers the energy most, as if the defect could turn. Each charge is oriented and turned by itself, so the difference of two charges' printed slopes needn't be a level's.", "notes": [], "host_crystal": {"space_group": "F-43m", "a_b_c_Å": {"HSE06": [5.684, 5.684, 5.684], "DD-r²SCAN": [5.658, 5.658, 5.658], "r²SCAN": [5.668, 5.668, 5.668]}, "volume_per_atom_Å3": {"HSE06": 22.95, "DD-r²SCAN": 22.64, "r²SCAN": 22.76}, "bulk_modulus_GPa": {"HSE06": 72, "DD-r²SCAN": 75, "r²SCAN": 72}, "elastic_constants_in_HSE06_GPa": {"C11": 117, "C12": 50, "C44": 60}, "band_gap_eV": {"HSE06": 1.28, "DD-r²SCAN": 1.4, "r²SCAN": 0.96}, "gap_under_pressure_meV_per_GPa": {"HSE06": 117.0, "DD-r²SCAN": 113.9, "r²SCAN": 110.7, "G₀W₀": 123.9}, "dipole_to_add_per_unit_charge_for_the_conduction_band_in_HSE06_eV": [8.4, 8.4, 8.4, 0.0, 0.0, 0.0]}, "states": [{"charge": 1, "net_spin_μB": 0, "structure_in_HSE06": {"point_group_within_0.04_Å": "-43m", "in_words": "One Zr has 4 As at 2.59 to 2.60 Å, and lies on a site of Ga, which in the perfect crystal has 4 neighbours at a mean 2.46 Å.", "nearest_atoms_Å": ["Zr 0.00 0.00 0.00", "As -1.50 -1.50 -1.50", "As 1.50 1.50 -1.50", "As 1.50 -1.50 1.50", "As -1.50 1.50 1.50"]}, "Bader_charges_and_volumes_in_HSE06": "Zr +1.80 e and 17.3 Å³; the perfect host's As -0.82 e and 29.4 Å³; the perfect host's Ga +0.82 e and 16.5 Å³", "elastic_dipole_eV": {"HSE06": [6.5, 6.5, 6.5, 0.0, 0.0, 0.0], "DD-r²SCAN": [6.9, 6.9, 6.9, 0.0, 0.0, 0.0], "r²SCAN": [6.8, 6.8, 6.8, 0.0, 0.0, 0.0]}, "relaxation_volume_Å3": {"HSE06": 14.4, "DD-r²SCAN": 14.8, "r²SCAN": 15.0}, "relaxation_volume_with_the_Fermi_level_at_the_conduction_band_Å3": {"HSE06": 33.1, "DD-r²SCAN": 33.1, "r²SCAN": 32.7}, "slopes_of_the_formation_energy": {"meV_per_%_of_biaxial_strain": {"(0 0 1), (0 1 0), (1 0 0)": {"HSE06": -74, "DD-r²SCAN": -79, "r²SCAN": -78}}, "meV_per_%_of_strain_under_uniaxial_stress": {"[1 1 0], [1 -1 0], [1 0 -1], [0 1 1], [0 1 -1], [1 0 1]": {"HSE06": -36, "DD-r²SCAN": -39, "r²SCAN": -38}}}}, {"charge": 0, "net_spin_μB": 1, "structure_in_HSE06": {"point_group_within_0.04_Å": "-42m", "in_words": "One Zr has 4 As at 2.61 Å, and lies on a site of Ga, which in the perfect crystal has 4 neighbours at a mean 2.46 Å. The largest moments, in μB, are 0.68 on Zr.", "nearest_atoms_Å": ["Zr 0.00 0.00 0.00", "As -1.50 -1.50 -1.52", "As 1.50 1.50 -1.52", "As 1.50 -1.50 1.52", "As -1.50 1.50 1.52"]}, "Bader_charges_and_volumes_in_HSE06": "Zr +1.61 e and 18.6 Å³", "elastic_dipole_eV": {"HSE06": [5.4, 5.4, 7.7, 0.0, 0.0, 0.0], "DD-r²SCAN": [5.9, 5.9, 8.2, 0.0, 0.0, 0.0], "r²SCAN": [5.6, 5.6, 8.0, 0.0, 0.0, 0.0]}, "relaxation_volume_Å3": {"HSE06": 13.8, "DD-r²SCAN": 14.2, "r²SCAN": 14.1}, "slopes_of_the_formation_energy": {"meV_per_%_of_biaxial_strain": {"(0 0 1)": {"HSE06": -44, "DD-r²SCAN": -47, "r²SCAN": -44}, "(0 1 0), (1 0 0)": {"HSE06": -85, "DD-r²SCAN": -91, "r²SCAN": -88}}, "meV_per_%_of_strain_under_uniaxial_stress": {"[1 1 0], [1 -1 0]": {"HSE06": -21, "DD-r²SCAN": -23, "r²SCAN": -21}, "[1 0 -1], [0 1 1], [0 1 -1], [1 0 1]": {"HSE06": -42, "DD-r²SCAN": -45, "r²SCAN": -43}}}}], "levels": [{"transition": "(+1/0)", "above_the_valence_band_eV": {"HSE06": 1.03, "DD-r²SCAN": 1.04, "r²SCAN": 0.87}, "growth_of_its_distance_from_the_valence_band_meV_per_GPa": {"HSE06": -4, "DD-r²SCAN": -4, "r²SCAN": -6}, "growth_of_its_distance_from_the_conduction_band_meV_per_GPa": {"HSE06": 121, "DD-r²SCAN": 118, "r²SCAN": 116}}], "agreement_of_the_methods": "Each of the defect's volumes and slopes has 3 methods. Of the 11 that aren't close to zero, they agree on every sign, and their range is a median 6% of the largest size. They agree on the order of the charges' volumes.", "series_in_HSE06": {"hydrostatic_pressure": {"volume_change_%": [-1.5, 0.0, 1.5], "pressure_GPa": [1.12, 0.0, -1.04], "band_gap_eV": [1.413, 1.285, 1.158], "charge_+1": {"change_in_formation_energy_meV": [98, 0, -94], "the_same_at_the_conduction_band_meV": [227, 0, -220], "mean_distance_from_Zr_to_its_4_nearest_As_Å": [2.585, 2.594, 2.603]}, "charge_0": {"change_in_formation_energy_meV": [95, 0, -91], "mean_distance_from_Zr_to_its_4_nearest_As_Å": [2.604, 2.614, 2.623]}, "(+1/0)_above_the_valence_band_eV": [1.025, 1.029, 1.031]}, "biaxial_strain_on_(0 0 1)_unless_another_is_named": {"strain_%": [-2.0, -1.0, 0.0, 1.0, 2.0], "stress_GPa": [-2.67, -1.29, 0.0, 1.2, 2.32], "volume_change_per_unit_strain": 1.15, "band_gap_eV": [1.392, 1.342, 1.285, 1.114, 0.947], "rise_of_the_valence_top_beyond_its_mean_slope_meV": [82, 39, 0, 72, 141], "what_spin–orbit_coupling_would_add_to_that_rise_meV": [1, 1, 0, -29, -48], "charge_+1": {"change_in_formation_energy_meV": [215, 109, 0, -5, -18], "the_same_at_the_conduction_band_meV": [322, 167, 0, -175, -356], "mean_distance_from_Zr_to_its_4_nearest_As_Å": [2.581, 2.587, 2.594, 2.601, 2.608]}, "charge_0": {"plane": ["(0 0 1)", "(0 0 1)", null, "(0 1 0)", "(0 1 0)"], "change_in_formation_energy_meV": [70, 40, 0, -94, -198], "mean_distance_from_Zr_to_its_4_nearest_As_Å": [2.599, 2.606, 2.614, 2.621, 2.629]}, "(+1/0)_above_the_valence_band_eV": [0.883, 0.959, 1.029, 0.939, 0.849]}, "uniaxial_stress_along_[1 1 0]_unless_another_is_named": {"strain_%": [-1.0, 0.0, 1.0], "stress_GPa": [-1.25, 0.0, 1.19], "volume_change_per_unit_strain": 0.56, "band_gap_eV": [1.27, 1.285, 1.2], "rise_of_the_valence_top_beyond_its_mean_slope_meV": [59, 0, 34], "what_spin–orbit_coupling_would_add_to_that_rise_meV": [-24, 0, -7], "charge_+1": {"change_in_formation_energy_meV": [92, 0, -5], "the_same_at_the_conduction_band_meV": [77, 0, -90], "mean_distance_from_Zr_to_its_4_nearest_As_Å": [2.591, 2.594, 2.598]}, "charge_0": {"direction": ["[1 1 0]", null, "[1 0 -1]"], "change_in_formation_energy_meV": [18, 0, -45], "mean_distance_from_Zr_to_its_4_nearest_As_Å": [2.61, 2.614, 2.617]}, "(+1/0)_above_the_valence_band_eV": [0.955, 1.029, 0.988]}}, "run_times": ["HSE06 relaxation and search for lower states of the perfect supercell, in the DFT code (256 atoms): 90 s on one H200.", "HSE06 relaxation and search for lower states, in the DFT code, 2 runs (256 atoms): 94 to 476 s each on one H100.", "HSE06 relaxations and searches for lower states under strain of the perfect supercell, in the DFT code, 5 runs (256 atoms): 169 to 315 s each on one H200.", "HSE06 relaxations and searches for lower states under strain, in the DFT code, 2 runs (256 atoms): 720 to 2,273 s each on one H100.", "DD-r²SCAN relaxation and search for lower states of the perfect supercell, in the DFT code (256 atoms): 122 s on one H200.", "DD-r²SCAN relaxation and search for lower states, in the DFT code, 2 runs (256 atoms): 120 to 291 s each on one H100.", "r²SCAN relaxation and search for lower states of the perfect supercell, in the DFT code (256 atoms): 281 s on 32 vCPUs (AMD EPYC).", "r²SCAN relaxation and search for lower states, in the DFT code, 2 runs (256 atoms): 706 to 2,461 s each on 32 vCPUs (AMD EPYC 9755)."]}